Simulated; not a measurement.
{"property": "local vibrational modes of a defect", "host": "crystalline InGaZnO₄, with Ga and Zn ordered in rows", "formula": "InGaZnO4", "defect": "Si on a site of Ga", "symbol": "Si_Ga", "charge": "+1", "space_group_of_the_host": "P2/m", "series": ["Local modes of an atom on a site of Ga in crystalline InGaZnO₄, with Ga and Zn ordered in rows", "Local modes of Si_Ga in crystalline InGaZnO₄, with Ga and Zn ordered in rows, by charge", "Local modes of Si_Ga(+1) across hosts"], "method": "Every value is calculated by DFT, and not measured, in the plane-wave PAW program VASP 6.6.1, and is in the meta-GGA r²SCAN unless it's under another method's name. The cell has 84 sites, on the lattice of r²SCAN in our DFT code, with one mean-value k-point, a cutoff of 500 eV and the PAW files Ga_d_GW, In_d, O_GW_new, Si and Zn_GW. Its charge has a uniform background, and its forces no correction for that. Each run began with a rough one in PBEsol, from neutral atoms, whose mismatch in charge can set off a BRMIX warning there. The form and spin that it starts from were the lowest at this charge in HSE06, in a search of many sites, shapes and spins in our DFT code, on an earlier build, in which this charge is stable for some Fermi levels. That leaves out states whose carrier spreads into the host's bands. Such a search misses a lower form in about 4% of cases. r²SCAN relaxed that start, and moved the light atom (Si#1) by ±0.02 Å along three axes. The other force constants began as the perfect supercell's in r²SCAN, with guessed springs for new bonds. Those that a local mode needs were then calculated, by further moves along it, until at least 95% of it lay along calculated moves. That analysis is by our own code. To compare methods, the screened hybrid HSE06 and the GGAs PBEsol and RPBE were each set to relax the defect in that cell, and to move it there along the highest of those modes, up to three (only the highest of a degenerate set), allowing for a small change in their shape. All keep that one lattice. Each method's own would change its values. There is no dispersion term, spin–orbit coupling, temperature or zero-point expansion of the lattice.", "lab_check": "For modes of heavier atoms, r²SCAN passed a check against 45 measured lines in semiconductors, with none in an oxide. It found no mode for one. Its harmonic values of the rest were 2.0% off on average and 9% at worst, and its changes between defects in one host were 8% off, with the right sign in 269 of the 270 that were over 3%. HSE06 was about 2% off, and PBEsol and RPBE 3 to 4% too low. Over both H and heavier atoms, 45 isotope shifts were 4.6% off. Most of the measured lines were read in abstracts, reviews and tables, and no mode in a gap of the host's bands was among them.", "known_error": "In 95 defects in oxides, nitrides and other crystals with wide gaps, a cell of about twice this size changed local modes by 0.5% on average and 2.6% at most, but for one that relaxed otherwise. A 2×2×2 k-mesh changed those of about 120 defects by 0.2% on average and 3% at most. Harder PAW files at 950 eV changed 115 defects' modes by 0.5% on average and 7% at most. Moving every atom changed three defects' by at most 0.2%. A mode near a band's edge can count as local in one cell and not in another, and one can be missed if it's weakly localised, above all in a gap, or if it lies mostly on a displaced neighbour. Under 1,000 cm⁻¹ HSE06's values, which come from its forces, are now and then rough. ", "definitions": "A local mode here lies outside the perfect crystal's phonon bands (over 1% above their top, or in a gap and 2.5% clear of them), and has at least 30% of its kinetic energy on the light atoms and their neighbours. The defect's other atoms may have modes of their own, which are given apart, and only where they were calculated and lie over 2% above the bands. The point group is that of the atoms within about 3 Å of the defect, to 0.05 Å. Modes that it makes degenerate are given as one, at their mean, since the cell's shape and its k-points can split them, and can lower the point group too. Wavenumbers are harmonic unless they're called anharmonic, and are for each element's commonest isotope. Whether a mode shows in infrared absorption or Raman scattering isn't calculated. A light atom's force constants and own wavenumbers are with every other atom held, along its three principal axes, and aren't lines of a spectrum. Its quartiles are those of the wavenumbers among which its kinetic energy along that axis is shared once all atoms move. Inside the host's bands these are rough, since they rest mostly on the perfect crystal's force constants, and are no sharp lines. A small v is a vacancy.", "notes": ["PBEsol has no value for a mode that may mix strongly with others in that method, or that it found unstable.", "RPBE has no value for a mode that may mix strongly with others in that method, or that it found unstable."], "structure_in_r²SCAN": {"shape": "One Si lies on a 5-fold site of Ga, with 4 O at 1.64 to 1.68 Å.", "point_group": "Cs", "atoms_Å": {"Si#1": "0.000 0.000 0.000", "O#2": "1.376 0.795 -0.394", "O#3": "0.034 -1.617 -0.383", "O#4": "-1.390 0.819 -0.399", "O#5": "-0.027 0.000 1.678"}, "largest_force_left_eV/Å": 0.005}, "electrons_in_r²SCAN": {"net_spin_μB": 0, "least_gap_within_one_spin_at_the_k_point_eV": 2.88, "energies_of_other_net_spins_above_it_unrelaxed_eV": {"2 μB": 2.88}}, "top_of_the_host's_phonon_bands_in_r²SCAN": "697 cm⁻¹, from the force constants of a perfect cell of 168 sites. Those lack the long-range field of the longest longitudinal optical waves, which may lie higher, or in a gap. Without that field a gap among the optical bands can also close, and a mode in it then isn't listed.", "local_modes": [{"r²SCAN_wavenumber_cm⁻¹": 897, "degeneracy": 1, "lies": "29% above the host's phonon bands", "motion": "It mainly stretches O#2–Si#1.", "shares_of_its_kinetic_energy": {"O#2": 0.51, "Si#1": 0.42, "O#4": 0.02}, "moves_for_a_longest_of_1": {"Si#1": "-0.59 -0.33 0.09", "O#2": "0.84 0.49 -0.21", "O#3": "0.03 0.18 0.04", "O#4": "0.20 -0.08 0.05"}, "changes_of_bonds_with_those_moves": {"Si#1–O#2": 1.68, "Si#1–O#4": -0.53, "Si#1–O#3": -0.48}, "isotopes_in_r²SCAN": [{"change": "³⁰Si in place of ²⁸Si at Si#1", "wavenumber_cm⁻¹": 884, "shift_cm⁻¹": -12.3}, {"change": "¹⁸O in place of ¹⁶O at O#2", "wavenumber_cm⁻¹": 873, "shift_cm⁻¹": -23.6}], "by_method_cm⁻¹": {"r²SCAN": 897, "HSE06": 906, "PBEsol": 860, "RPBE": 882}, "methods'_range_as_%_of_their_mean": 5.1}, {"r²SCAN_wavenumber_cm⁻¹": 853, "degeneracy": 1, "lies": "22% above the host's phonon bands", "shares_of_its_kinetic_energy": {"Si#1": 0.44, "O#4": 0.25, "O#3": 0.25}, "moves_for_a_longest_of_1": {"Si#1": "-0.49 0.87 -0.01", "O#2": "0.01 -0.07 0.01", "O#3": "0.09 -0.97 -0.21", "O#4": "0.80 -0.56 0.22"}, "changes_of_bonds_with_those_moves": {"Si#1–O#4": -1.84, "Si#1–O#3": 1.85}, "isotopes_in_r²SCAN": [{"change": "³⁰Si in place of ²⁸Si at Si#1", "wavenumber_cm⁻¹": 840, "shift_cm⁻¹": -12.5}], "by_method_cm⁻¹": {"r²SCAN": 853, "HSE06": 856, "PBEsol": 819, "RPBE": 839}, "methods'_range_as_%_of_their_mean": 4.4}, {"r²SCAN_wavenumber_cm⁻¹": 810, "degeneracy": 1, "lies": "16% above the host's phonon bands", "motion": "It mainly stretches O#5–Si#1.", "shares_of_its_kinetic_energy": {"O#5": 0.64, "Si#1": 0.1, "O#3": 0.09, "O#4": 0.09, "O#2": 0.05}, "moves_for_a_longest_of_1": {"Si#1": "0.05 0.03 -0.30", "O#2": "0.22 0.13 -0.08", "O#3": "0.03 -0.36 -0.10", "O#4": "-0.30 0.20 -0.10", "O#5": "-0.02 -0.02 1.00"}, "changes_of_bonds_with_those_moves": {"Si#1–O#2": 0.14, "Si#1–O#4": 0.33, "Si#1–O#3": 0.33, "Si#1–O#5": 1.3}, "isotopes_in_r²SCAN": [{"change": "³⁰Si in place of ²⁸Si at Si#1", "wavenumber_cm⁻¹": 808, "shift_cm⁻¹": -2.4}, {"change": "¹⁸O in place of ¹⁶O at O#5", "no_value": "It then mixes with other modes, or no longer counts as local."}], "by_method_cm⁻¹": {"r²SCAN": 810, "HSE06": 816}, "methods'_range_as_%_of_their_mean": 0.7}, {"r²SCAN_wavenumber_cm⁻¹": 784, "degeneracy": 1, "lies": "12% above the host's phonon bands", "shares_of_its_kinetic_energy": {"O#3": 0.28, "O#4": 0.27, "Si#1": 0.22, "O#2": 0.09, "O#5": 0.07}, "moves_for_a_longest_of_1": {"Si#1": "0.18 0.12 0.64", "O#2": "0.49 0.29 -0.12", "O#3": "0.05 -0.97 -0.23", "O#4": "-0.82 0.51 -0.23", "O#5": "0.00 0.00 -0.52"}, "changes_of_bonds_with_those_moves": {"Si#1–O#2": 0.53, "Si#1–O#4": 1.24, "Si#1–O#3": 1.26, "Si#1–O#5": -1.16}, "isotopes_in_r²SCAN": [{"change": "³⁰Si in place of ²⁸Si at Si#1", "wavenumber_cm⁻¹": 778, "shift_cm⁻¹": -6.2}]}], "light_atoms_in_r²SCAN": [{"atom": "Si#1", "neighbours_Å": {"O#2": 1.637, "O#4": 1.662, "O#3": 1.662, "O#5": 1.678}, "principal_axes": [{"axis": "-0.87 -0.48 0.09", "force_constant_eV/Å²": 44.1, "own_wavenumber_cm⁻¹": 655, "quartiles_cm⁻¹": [300, 550, 900]}, {"axis": "-0.48 0.88 -0.01", "force_constant_eV/Å²": 41.6, "own_wavenumber_cm⁻¹": 636, "quartiles_cm⁻¹": [330, 560, 850]}, {"axis": "0.07 0.05 1.00", "force_constant_eV/Å²": 28.9, "own_wavenumber_cm⁻¹": 530, "quartiles_cm⁻¹": [240, 440, 780]}]}], "bonds_by_method_Å": {"mean from Si#1 to O#2, O#4, O#3 and O#5": {"r²SCAN": 1.66, "HSE06": 1.659, "PBEsol": 1.682, "RPBE": 1.676}}, "host_crystal": {"primitive_cell_Å": ["6.6346 0.0248 0.0275", "-1.6479 2.8543 0.0000", "1.6985 0.9806 8.6074"], "supercell_matrices": {"84 sites": [[1, 2, -1], [0, -2, -1], [-1, 2, 0]]}}, "run_times": ["r²SCAN relaxation, force constants and local modes, in VASP, in the small cell (84 atoms): 5,837 s on 16 vCPUs (AMD EPYC).", "HSE06 relaxation and displacements, in VASP, in the small cell (84 atoms): 4,165 s on 32 vCPUs (AMD EPYC).", "PBEsol relaxation and displacements, in VASP, in the small cell (84 atoms): 1,645 s on 16 vCPUs (AMD EPYC).", "RPBE relaxation and displacements, in VASP, in the small cell (84 atoms): 1,087 s on 16 vCPUs (AMD EPYC).", "r²SCAN single point at another spin, in VASP, in the small cell (84 atoms): 493 s on 16 vCPUs (AMD EPYC)."]}